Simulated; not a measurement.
{"series": "Local modes of O_P–P_In in zinc-blende InP, by charge", "what_changes": "the charge", "about": "These values are gathered from the members' own records, and the series may have further members that aren't given here. A pair of members is compared in the methods that have both. The methods disagree on it if two put it in opposite orders, each by more than any stated margin, and it's otherwise too close to tell if one is within that margin. Signs are counted likewise. A percentage is null where the mean size is within the margin. Agreement between methods doesn't show that they're right.", "quantities": [{"quantity": "the harmonic wavenumber of the highest local vibrational mode of the defect's light atoms and their neighbours, in cm⁻¹", "methods_and_checks": ["Plane-wave PAW DFT in VASP, by finite displacements, in cells of 64 to 224 sites. Each method relaxes the defect itself, on one fixed lattice. A mode counts as local only outside the host's phonon bands, so a defect with none may still vibrate faster than one whose mode lies in a gap between them. Another method's value is for the mode that is highest in r²SCAN, though it may not be that method's own highest. It's r²SCAN's value times their ratio, which may be from a smaller cell or fewer k-points. A small v is a vacancy. For modes of heavier atoms, r²SCAN passed a check against 45 measured lines in semiconductors, with none in an oxide. It found no mode for one. Its harmonic values of the rest were 2.0% off on average and 9% at worst, and its changes between defects in one host were 8% off, with the right sign in 269 of the 270 that were over 3%. HSE06 was about 2% off, and PBEsol and RPBE 3 to 4% too low."], "members": [{"member": "+1", "note": "In r²SCAN it lies 27% above the host's phonon bands. The light atom with the largest share is O (93%), which is nearest to In at 2.17 Å and In at 2.17 Å.", "r²SCAN": 433.0, "HSE06": 439.0, "PBEsol": 421.0, "RPBE": 414.0}, {"member": "+3", "note": "In r²SCAN it lies 216% above the host's phonon bands. The light atom with the largest share is O (64%), which is nearest to P at 1.51 Å.", "r²SCAN": 1079.0, "HSE06": 1114.0, "PBEsol": 1068.0, "RPBE": 1025.0}], "agreement": {"margin": 10.0, "all methods": {"on_each_member's_sign": {"agree": 2, "disagree": 0}, "on_each_pair's_order": {"agree": 1, "disagree": 0}}, "HSE06 against r²SCAN": {"on_each_member's_sign": {"agree": 2, "disagree": 0}, "on_each_pair's_order": {"agree": 1, "disagree": 0}, "mean_difference": 20.5, "mean_absolute_difference_as_percent_of_the_mean_size": 2.7, "mean_absolute_difference_in_changes_between_members_as_percent_of_their_mean_size": 4.5}, "PBEsol against r²SCAN": {"on_each_member's_sign": {"agree": 2, "disagree": 0}, "on_each_pair's_order": {"agree": 1, "disagree": 0}, "mean_difference": -11.5, "mean_absolute_difference_as_percent_of_the_mean_size": 1.5, "mean_absolute_difference_in_changes_between_members_as_percent_of_their_mean_size": 0.2}, "RPBE against r²SCAN": {"on_each_member's_sign": {"agree": 2, "disagree": 0}, "on_each_pair's_order": {"agree": 1, "disagree": 0}, "mean_difference": -36.5, "mean_absolute_difference_as_percent_of_the_mean_size": 4.8, "mean_absolute_difference_in_changes_between_members_as_percent_of_their_mean_size": 5.4}}}]}